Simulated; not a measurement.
{"formula": "P2Se2O9", "space_group": "Cc", "property": "elastic stiffness", "method": {"name": "r²SCAN, from the stresses under strains of about 1% with the atoms relaxed, at 0 K", "program": "dft", "known_error": "In our tests of r²SCAN on semiconductors and insulators without moments, the bulk modulus was typically 6% from the measured one (167 crystals), and the shear modulus 4%, mostly too high (57)."}, "notes": ["The constants are the independent ones, in Voigt's notation, with x along a and y in the plane of a and b.", "The first three moduli are a polycrystal's, as Hill's means of Reuss's and Voigt's bounds, and they give the sound speeds and the Debye temperature. The hydrostatic bulk modulus is a single crystal's, in the limit of zero pressure. The minimum conductivity is Cahill's estimate of what vibrations alone would carry in the same solid fully disordered, at high temperature, and isn't the crystal's.", "An elastically stable crystal can still have unstable vibrations.", "The remaining notes are on the crystal's structure and ground state.", "The gap in r²SCAN is typically 20 to 30% too narrow, by our tests."], "values": {"bulk_modulus_GPa": 62.0, "shear_modulus_GPa": 43.1, "young_modulus_GPa": 105, "poisson_ratio": 0.22, "elastically_stable": true, "elastic_constants_GPa": {"C11": 185, "C12": 49.1, "C13": 22.4, "C22": 95.0, "C23": 30.5, "C33": 98.8, "C44": 41.9, "C55": 36.5, "C66": 55.0, "C15": -11.4, "C25": 2.8, "C35": 0.1, "C46": 4.9}, "density_g_per_cm3": 3.89, "hydrostatic_bulk_modulus_GPa": 59.2, "bulk_modulus_bounds_GPa": [59.2, 64.7], "shear_modulus_bounds_GPa": [41.1, 45.1], "universal_anisotropy_index": 0.59, "bulk_over_shear_modulus": 1.44, "young_moduli_along_x_y_z_GPa": [154, 74.8, 88.7], "linear_compressibilities_along_x_y_z_per_TPa": [2.75, 6.71, 7.43], "longitudinal_sound_speed_km_per_s": 5.54, "transverse_sound_speed_km_per_s": 3.33, "mean_sound_speed_km_per_s": 3.68, "debye_temperature_K": 479, "minimum_lattice_thermal_conductivity_W_per_m_K": 1.3}, "structure": {"cell": {"a": 5.175, "b": 13.237, "c": 9.312, "beta": 103.19}, "sites": [["P", "4a", 0, 0.0973, 0], ["P", "4a", 0.066, 0.1876, 0.5842], ["Se", "4a", 0.0278, 0.4627, 0.0449], ["Se", "4a", 0.2495, 0.1985, 0.2936], ["O", "4a", 0.01, 0.204, 0.9454], ["O", "4a", 0.0151, 0.1863, 0.4085], ["O", "4a", 0.0384, 0.2922, 0.6418], ["O", "4a", 0.0669, 0.0952, 0.1736], ["O", "4a", 0.1979, 0.027, 0.947], ["O", "4a", 0.2181, 0.4466, 0.4419], ["O", "4a", 0.3513, 0.1473, 0.6399], ["O", "4a", 0.3644, 0.3861, 0.1244], ["O", "4a", 0.4888, 0.1071, 0.3776]], "relaxed_in": "r²SCAN", "starting_structure": "a guess, made by putting other elements into another crystal's structure, and relaxing or resizing it with learned potentials"}, "ground_state": {"method": "r²SCAN", "program": "dft", "energy_above_hull_meV_per_atom": 36, "magnetic_order": "none"}, "run_times": {"this_property": ["r²SCAN relaxation in a fixed cell for the elastic constants, 9 runs (26 atoms, 72 k-points): from 34 s to 81 s (both of those: 9 steps) on 16 vCPUs, summing to 7.9 min."]}}